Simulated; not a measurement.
{"material": "Pnnm FeP₂(001) on Pnma LaInO₃(110)", "family": "junctions of semiconductors and insulators", "design": {"substrate": "LaInO3", "film": "FeP2", "fit": 1}, "method": "One abrupt interface between two stoichiometric slabs in vacuum, at 0 K, with the film strained to the substrate. Each crystal was relaxed beforehand in r²SCAN+rVV10 in VASP. The learned potential PET-MAD ranked its faces and endings, and with D3 chose the arrangement, and but for a ferromagnet set the film's thinning and inner displacements and each slab's far face, which DFT holds as they are. r²SCAN+rVV10 in our DFT code (PAW, 480 eV, dipole correction) relaxed up to 6 Å on each side of the interface, and the same atoms of each slab alone, for up to three pairs of endings. The values are those of the pair with the highest work of separation less what its two cuts cost in the potential. Band edges are those of the unstrained bulk crystals in HSE06, plus any spin–orbit shift from r²SCAN in VASP, lined up by the atoms' potentials in each slab's middle, and followed to the interface along any field there.", "check_against_measurements": {"summary": "The valence offsets were compared with published measurements on 103 pairs, whatever face was measured, and the conduction offsets on 40, many of them derived from measured gaps. They were 0.91 and 0.93 eV off (root mean square). Half of the valence offsets were within 0.38 eV, but 19 missed by over 1 eV, and the worst by 3.9 eV. Sorted afterwards, those with a face that is said to be made neutral by a partly filled plane, or with a warning of a field, did no better than predicting no change, and those with a gap of over 6 eV were about 1.2 eV off. The work and the dipole are unchecked. About a fifth of the library was added after this comparison: most of its magnets, ordered alloys and semimetals, every crystal of over 24 atoms, and those with Pr, Nd or a noble gas.", "properties": {"valence offset": {"bar": "missed, with a mean error in a change of 0.92 eV, against a bar of 0.35 and 1.76 for predicting no change", "least_change_taken_as_resolved": "0.95 eV"}, "conduction offset": {"bar": "missed, with a mean error in a change of 0.70 eV, against a bar of 0.35 and 1.42 for predicting no change", "least_change_taken_as_resolved": "0.95 eV"}}}, "warnings": ["Nothing tests whether the two crystals would react, or whether this interface could be grown. Other faces, endings or oxygen contents can give very different values."], "caution": "Some of these results are doubtful; see the notes after them.", "substrate": {"formula": "LaInO3", "space_group": "Pnma", "lattice_lengths_A": [5.941, 8.227, 5.723], "face": "(110)", "cells_in_the_ending": 1, "outer_planes_before_relaxing": "O₂, LaO at 0.6 Å, In₂ at 1.4 Å, LaO at 2.2 Å", "hse06_gap_eV": 4.35, "spin_orbit_coupling_included": true, "bare_ionisation_energy_eV": 6.92, "bare_electron_affinity_eV": 2.57}, "film": {"formula": "FeP2", "space_group": "Pnnm", "lattice_lengths_A": [4.918, 5.621, 2.711], "face": "(001)", "cells_in_the_ending": 1, "outer_planes_before_relaxing": "FeP₂, FeP₂ at 1.4 Å, FeP₂ at 2.7 Å", "hse06_gap_eV": 1.61, "spin_orbit_coupling_included": false, "bare_ionisation_energy_eV": 5.74, "bare_electron_affinity_eV": 4.13}, "fit": "2 cells of FeP₂(001) on 1 of LaInO₃(110), with [010] along [001], in 58.1 Å² and 182 atoms; the film is strained by +3.2% and +1.8% in the plane and −2.0% along its normal", "values": {"valence_offset_eV": 2.09, "conduction_offset_eV": -0.64, "work_of_separation_J_per_m2": 1.99, "shortest_distance_across_A": 1.65, "interface_dipole_eV": 0.92, "alignment": "straddling (type I), with the lower conduction edge in FeP₂ and the higher valence edge in FeP₂"}, "standard_errors": {"work_of_separation_J_per_m2": 0.05, "valence_offset_eV": 0.2, "conduction_offset_eV": 0.2, "interface_dipole_eV": 0.29}, "definitions": {"valence_offset_eV": "The film's valence edge less the substrate's.", "conduction_offset_eV": "The film's conduction edge less the substrate's.", "work_of_separation_J_per_m2": "The energy to part the interface into two relaxed slabs, with the film still strained.", "shortest_distance_across_A": "The shortest distance between an atom of the substrate and one of the film.", "interface_dipole_eV": "How far joining raises the film's levels against the substrate's, from where a common vacuum level puts them.", "standard_errors": "Rough allowances for tied endings, a field in a slab or charge in r²SCAN's bands. They aren't statistical, and leave out the method's own error."}, "search": ["the learned potential PET-MAD, with D3's dispersion, relaxed 32 placings of 2 pairs of endings, and has a work of separation of 1.89 J/m² for this one", "LaInO₃ ends, before relaxing and in one cell of its face, in O₂, LaO at 0.6 Å, In₂ at 1.4 Å, LaO at 2.2 Å", "FeP₂ ends, before relaxing and in one cell of its face, in FeP₂, FeP₂ at 1.4 Å, FeP₂ at 2.7 Å"], "other_endings": ["in the same DFT with LaInO₃ ending in La, O₂ at 0.4 Å, O at 0.8 Å, In₂ at 1.5 Å, which ranks 0.07 J/m² behind: valence offset +1.68 eV, conduction offset −1.05 eV, dipole +1.51 eV and work of separation 1.89 J/m²", "another pair of endings ties with the first, in this ranking or in the potential's alone, so its values could have come first"], "bonding": "shortest distance across 1.65 Å (P–O, the film's atom first); contacts within 1.17 times their covalent radii and 0.7 Å of both atoms' shortest: P–O 1.7 per nm² at 1.65 Å, Fe–O 3.4 per nm² at 1.84–1.85 Å, P–In 3.4 per nm² at 2.60–2.79 Å, P–La 3.4 per nm² at 3.12–3.16 Å", "structure": {"cell_A": [[5.723, 0.0, 0.0], [0.0, 10.147, 0.0], [0.0, 0.0, 56.0]], "symbols": "O O La O In In O La O O O O La O In In O La O O O O La O In In O La O O O O La O In In O La O O O O La O In In O La O O O O La O In In O La O O O O La O In In O La O O O O La O In In O La O O Fe P P Fe P P Fe P P Fe P P Fe P P Fe P P Fe P P Fe P P Fe P P Fe P P Fe P P Fe P P Fe P P Fe P P Fe P P Fe P P Fe P P Fe P P Fe P P Fe P P Fe P P Fe P P Fe P P Fe P P Fe P P Fe P P Fe P P Fe P P Fe P P Fe P P Fe P P Fe P P Fe P P Fe P P", "substrate_atoms": 80, "positions_from_the_learned_potential_A": [[0.67, 5.76, 7.19], [3.66, 7.59, 7.69], [2.81, 5.47, 7.62], [4.09, 3.31, 7.8], [2.74, 2.13, 8.68], [5.56, 7.08, 8.47], [1.36, 0.71, 9.0], [2.85, 8.9, 9.45], [1.98, 3.94, 9.49], [4.51, 5.69, 9.76], [1.66, 6.86, 9.77], [5.19, 8.66, 9.88], [5.44, 3.56, 9.81], [4.03, 1.36, 10.18], [0.09, 0.33, 10.81], [2.76, 5.37, 10.94], [1.78, 9.39, 11.58], [0.08, 7.26, 11.82], [0.68, 2.16, 11.78], [3.95, 3.88, 12.02], [1.1, 5.12, 12.22], [3.49, 6.89, 12.29], [2.97, 1.73, 12.36], [4.63, 9.8, 12.59], [2.86, 8.69, 13.28], [0.0, 3.62, 13.28], [1.12, 7.6, 13.94], [2.77, 5.47, 14.23], [2.21, 0.37, 14.26], [4.6, 2.17, 14.44], [1.74, 3.33, 14.53], [5.07, 5.13, 14.7], [5.63, 0.03, 14.74], [3.98, 8.05, 15.02], [0.0, 6.96, 15.69], [2.86, 1.88, 15.69], [1.74, 5.86, 16.35], [0.09, 3.74, 16.63], [0.65, 8.78, 16.67], [3.98, 0.43, 16.85], [1.12, 1.59, 16.93], [3.52, 3.39, 17.11], [2.95, 8.44, 17.15], [4.6, 6.31, 17.43], [2.86, 5.22, 18.1], [0.0, 0.14, 18.1], [1.12, 4.12, 18.76], [2.77, 2.0, 19.04], [2.21, 7.04, 19.08], [4.6, 8.84, 19.26], [1.74, 10.0, 19.34], [5.07, 1.65, 19.52], [5.63, 6.7, 19.56], [3.98, 4.57, 19.84], [0.0, 3.48, 20.5], [2.86, 8.55, 20.5], [1.73, 2.36, 21.2], [0.09, 0.29, 21.49], [0.65, 5.29, 21.48], [3.99, 7.06, 21.57], [1.12, 8.29, 21.76], [3.5, 10.04, 21.99], [2.95, 4.94, 21.96], [4.62, 2.84, 22.2], [2.9, 1.72, 22.97], [5.69, 6.83, 22.82], [1.1, 0.71, 23.71], [2.62, 8.62, 24.01], [2.31, 3.58, 23.85], [4.6, 5.38, 24.07], [1.68, 6.46, 24.1], [4.96, 8.32, 24.19], [0.01, 3.2, 24.28], [4.16, 1.43, 24.65], [5.43, 10.11, 25.3], [2.92, 5.0, 25.39], [1.26, 8.88, 25.98], [0.01, 6.7, 26.01], [1.01, 4.53, 26.1], [3.32, 7.24, 26.2], [0.9, 3.72, 48.81], [4.56, 9.6, 48.8], [2.96, 2.9, 48.81], [3.76, 1.18, 47.65], [0.15, 2.03, 47.68], [1.65, 0.33, 47.69], [0.9, 3.72, 46.26], [4.51, 9.65, 46.29], [3.02, 2.86, 46.29], [3.76, 1.18, 44.98], [0.16, 2.04, 44.99], [1.63, 0.32, 44.99], [0.9, 3.71, 43.67], [4.5, 9.65, 43.67], [3.02, 2.85, 43.67], [3.76, 1.18, 42.34], [0.16, 2.04, 42.34], [1.63, 0.31, 42.34], [0.9, 3.71, 41.01], [4.5, 9.65, 41.01], [3.02, 2.85, 41.01], [3.76, 1.18, 39.68], [0.16, 2.04, 39.68], [1.63, 0.31, 39.68], [0.9, 3.71, 38.36], [4.5, 9.65, 38.35], [3.02, 2.85, 38.35], [3.76, 1.18, 37.02], [0.16, 2.04, 37.03], [1.63, 0.31, 37.03], [0.9, 3.71, 35.7], [4.5, 9.65, 35.7], [3.02, 2.85, 35.7], [3.76, 1.18, 34.37], [0.16, 2.04, 34.37], [1.63, 0.31, 34.37], [0.9, 3.71, 33.04], [4.5, 9.65, 33.04], [3.02, 2.85, 33.04], [3.76, 1.18, 31.73], [0.16, 2.05, 31.71], [1.63, 0.32, 31.72], [0.89, 3.72, 30.44], [4.51, 9.65, 30.4], [3.02, 2.87, 30.43], [3.75, 1.15, 29.08], [0.13, 2.05, 28.98], [1.65, 0.29, 29.04], [0.86, 3.76, 27.81], [4.55, 9.64, 27.74], [2.86, 2.85, 28.01], [0.9, 8.79, 48.81], [4.56, 4.52, 48.8], [2.96, 7.98, 48.81], [3.76, 6.25, 47.65], [0.15, 7.11, 47.68], [1.65, 5.4, 47.69], [0.9, 8.79, 46.26], [4.51, 4.57, 46.29], [3.02, 7.93, 46.29], [3.76, 6.25, 44.98], [0.16, 7.11, 44.99], [1.63, 5.39, 44.99], [0.9, 8.79, 43.67], [4.5, 4.58, 43.67], [3.02, 7.93, 43.67], [3.76, 6.25, 42.34], [0.16, 7.12, 42.34], [1.63, 5.39, 42.34], [0.9, 8.79, 41.01], [4.5, 4.58, 41.01], [3.02, 7.93, 41.01], [3.76, 6.25, 39.68], [0.16, 7.12, 39.68], [1.63, 5.39, 39.68], [0.9, 8.79, 38.36], [4.5, 4.58, 38.35], [3.02, 7.93, 38.35], [3.76, 6.25, 37.02], [0.16, 7.12, 37.03], [1.63, 5.39, 37.03], [0.9, 8.79, 35.7], [4.5, 4.58, 35.7], [3.02, 7.93, 35.7], [3.76, 6.25, 34.37], [0.16, 7.12, 34.37], [1.63, 5.39, 34.37], [0.9, 8.79, 33.04], [4.5, 4.58, 33.04], [3.02, 7.93, 33.04], [3.77, 6.25, 31.75], [0.17, 7.12, 31.74], [1.63, 5.38, 31.73], [0.91, 8.79, 30.45], [4.51, 4.59, 30.41], [3.03, 7.9, 30.42], [3.77, 6.25, 29.12], [0.18, 7.16, 29.06], [1.63, 5.39, 29.07], [1.0, 8.79, 27.84], [4.34, 4.48, 27.68], [3.06, 7.87, 27.7]], "relaxed_positions_A": [[0.67, 5.76, 7.19], [3.66, 7.59, 7.69], [2.81, 5.47, 7.62], [4.09, 3.31, 7.8], [2.74, 2.13, 8.68], [5.56, 7.08, 8.47], [1.36, 0.71, 9.0], [2.85, 8.9, 9.45], [1.98, 3.94, 9.49], [4.51, 5.69, 9.76], [1.66, 6.86, 9.77], [5.19, 8.66, 9.88], [5.44, 3.56, 9.81], [4.03, 1.36, 10.18], [0.09, 0.33, 10.81], [2.76, 5.37, 10.94], [1.78, 9.39, 11.58], [0.08, 7.26, 11.82], [0.68, 2.16, 11.78], [3.95, 3.88, 12.02], [1.1, 5.12, 12.22], [3.49, 6.89, 12.29], [2.97, 1.73, 12.36], [4.63, 9.8, 12.59], [2.86, 8.69, 13.28], [0.0, 3.62, 13.28], [1.12, 7.6, 13.94], [2.77, 5.47, 14.23], [2.21, 0.37, 14.26], [4.6, 2.17, 14.44], [1.74, 3.33, 14.53], [5.07, 5.13, 14.7], [5.63, 0.03, 14.74], [3.98, 8.05, 15.02], [0.0, 6.96, 15.69], [2.86, 1.88, 15.69], [1.74, 5.86, 16.35], [0.09, 3.74, 16.63], [0.65, 8.78, 16.67], [3.98, 0.43, 16.85], [1.12, 1.59, 16.93], [3.52, 3.39, 17.11], [2.95, 8.44, 17.15], [4.6, 6.31, 17.43], [2.86, 5.22, 18.1], [0.0, 0.14, 18.1], [1.12, 4.12, 18.76], [2.77, 2.0, 19.04], [2.21, 7.04, 19.08], [4.6, 8.84, 19.26], [1.74, 10.0, 19.34], [5.07, 1.65, 19.52], [5.63, 6.7, 19.56], [3.98, 4.57, 19.84], [0.0, 3.48, 20.5], [2.86, 8.55, 20.5], [1.71, 2.36, 21.22], [0.08, 0.27, 21.49], [0.63, 5.28, 21.51], [3.98, 7.07, 21.59], [1.13, 8.28, 21.76], [3.51, 10.03, 22.01], [2.94, 4.95, 21.95], [4.58, 2.86, 22.17], [2.9, 1.71, 22.97], [5.68, 6.84, 22.82], [1.14, 0.67, 23.72], [2.62, 8.6, 24.02], [2.32, 3.59, 23.85], [4.59, 5.4, 24.09], [1.65, 6.44, 24.13], [4.97, 8.33, 24.2], [0.01, 3.25, 24.19], [4.23, 1.5, 24.61], [5.43, 10.13, 25.29], [2.92, 4.99, 25.41], [1.26, 8.9, 26.05], [-0.01, 6.69, 26.02], [1.01, 4.49, 26.17], [3.28, 7.21, 26.19], [0.91, 3.71, 48.96], [4.57, 9.59, 48.96], [2.97, 2.89, 48.96], [3.77, 1.17, 47.8], [0.15, 2.02, 47.84], [1.66, 0.31, 47.84], [0.91, 3.7, 46.42], [4.52, 9.63, 46.44], [3.02, 2.85, 46.45], [3.77, 1.17, 45.14], [0.17, 2.03, 45.14], [1.64, 0.31, 45.14], [0.9, 3.7, 43.82], [4.51, 9.64, 43.82], [3.03, 2.84, 43.82], [3.77, 1.17, 42.49], [0.17, 2.03, 42.49], [1.64, 0.3, 42.49], [0.9, 3.7, 41.17], [4.51, 9.64, 41.16], [3.03, 2.84, 41.16], [3.77, 1.17, 39.84], [0.17, 2.03, 39.84], [1.64, 0.3, 39.84], [0.9, 3.7, 38.51], [4.51, 9.64, 38.51], [3.03, 2.84, 38.51], [3.77, 1.17, 37.18], [0.17, 2.03, 37.18], [1.64, 0.3, 37.18], [0.9, 3.7, 35.85], [4.51, 9.64, 35.85], [3.03, 2.84, 35.85], [3.77, 1.17, 34.52], [0.17, 2.03, 34.52], [1.64, 0.3, 34.52], [0.9, 3.7, 33.2], [4.51, 9.64, 33.19], [3.03, 2.84, 33.19], [3.76, 1.18, 31.83], [0.16, 2.04, 31.84], [1.65, 0.3, 31.85], [0.89, 3.71, 30.52], [4.52, 9.64, 30.5], [3.02, 2.86, 30.53], [3.75, 1.14, 29.14], [0.14, 2.06, 29.12], [1.65, 0.28, 29.19], [0.9, 3.75, 27.86], [4.6, 9.62, 27.7], [2.92, 2.84, 28.03], [0.91, 8.78, 48.96], [4.57, 4.51, 48.96], [2.97, 7.97, 48.96], [3.77, 6.24, 47.8], [0.15, 7.1, 47.84], [1.66, 5.39, 47.84], [0.91, 8.78, 46.42], [4.52, 4.56, 46.44], [3.02, 7.92, 46.45], [3.77, 6.24, 45.14], [0.17, 7.1, 45.14], [1.64, 5.38, 45.14], [0.9, 8.78, 43.82], [4.51, 4.57, 43.82], [3.03, 7.92, 43.82], [3.77, 6.24, 42.49], [0.17, 7.11, 42.49], [1.64, 5.38, 42.49], [0.9, 8.78, 41.17], [4.51, 4.57, 41.16], [3.03, 7.92, 41.16], [3.77, 6.24, 39.84], [0.17, 7.11, 39.84], [1.64, 5.38, 39.84], [0.9, 8.78, 38.51], [4.51, 4.57, 38.51], [3.03, 7.92, 38.51], [3.77, 6.24, 37.18], [0.17, 7.11, 37.18], [1.64, 5.38, 37.18], [0.9, 8.78, 35.85], [4.51, 4.57, 35.85], [3.03, 7.92, 35.85], [3.77, 6.24, 34.52], [0.17, 7.11, 34.52], [1.64, 5.38, 34.52], [0.9, 8.78, 33.2], [4.51, 4.57, 33.19], [3.03, 7.92, 33.19], [3.78, 6.24, 31.86], [0.17, 7.11, 31.86], [1.65, 5.37, 31.86], [0.92, 8.77, 30.54], [4.52, 4.59, 30.51], [3.04, 7.9, 30.52], [3.77, 6.25, 29.18], [0.19, 7.17, 29.14], [1.65, 5.38, 29.18], [1.08, 8.8, 27.88], [4.34, 4.49, 27.76], [3.12, 7.82, 27.72]], "largest_force_eV_per_A": 0.04}, "notes_on_the_results": {"known_limit": "An outer plane is only partly filled on LaInO₃(110) (which keeps O₂ of a plane of LaO₃). Such a face's bare levels may be far from a real surface's, and so may the line-up where the crystals hardly bond. The comparison with measurements didn't count these among its partly filled polar planes. Where a line on other endings gives only their values, their warnings weren't printed. Such an ending may have a field, charge in its bands, next to no gap or rearranged atoms, as about half of those in a test of junctions did.", "warnings": ["Alone, the slab of FeP₂ has states deep in its gap, as a face that isn't fully reconstructed does. Its bare levels, the dipole and the work may therefore be far from a real surface's.", "The joined cell has next to no gap in r²SCAN, so the offsets depend on how the states there are filled."]}, "run_times": ["structure search with the learned potential PET-MAD and D3 (182 atoms): 474 s on 16 vCPUs (AMD EPYC).", "r²SCAN+rVV10 potentials and edges of a bulk crystal in our DFT code, 2 runs (6 to 20 atoms): 7 to 13 s each on 16 vCPUs (AMD EPYC).", "HSE06 band edges of a bulk crystal in our DFT code (20 atoms): 16 s on 60 vCPUs (AMD EPYC).", "HSE06 band edges of a bulk crystal in our DFT code (6 atoms): 6 s on 16 vCPUs (AMD EPYC).", "r²SCAN+rVV10 relaxation of a slab in our DFT code, 5 runs (80 to 182 atoms): 67 to 1,320 s each on 16 vCPUs (AMD EPYC, Intel Xeon).", "r²SCAN+rVV10 single point of a slab in our DFT code, 5 runs (80 to 182 atoms): 41 to 565 s each on 16 vCPUs (AMD EPYC, Intel Xeon)."]}